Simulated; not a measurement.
{"formula": "Sr2SnSe2S2", "space_group": "P2_1/m", "property": "orbital make-up of the electronic states", "method": {"name": "r²SCAN+rVV10, with Löwdin's projections of the states", "program": "our DFT code", "known_error": "In our tests on 61 crystals, our DFT code and VASP agreed within 0.05 eV on a centre and 1 point on a share nine times in ten, but another choice of orbitals often changes a share by 10 to 60% of itself, and typically moves a centre by 0.1 eV, or by 0.3 for an early metal's d and 0.7 for a metal's p."}, "notes": ["Our DFT code projects the states on free atoms' orbitals, made orthogonal by Löwdin's method, and our own script averages over energy, so counts and shares are approximate.", "A shell's centre is the mean energy of the middle 80% of its filled states, over all its element's atoms, and its marks are the means around their 10% and 90% points. Its count includes its share of the bonds, so a formally empty shell has one too.", "Energies are from the valence-band top, and states are counted down to −17 eV. A shell may have gaps between its marks, so its centre is a mean and needn't be a level. Weight in a distant band can pull a mark far out, and the centre too.", "The shares of the highest filled and the lowest empty state are means over any states that are degenerate with them. Those within 0.3 eV can differ, since a flatter band nearby can outweigh that state.", "The rest of the states lies in shells that aren't named, such as most elements' outer s, or in no orbital, as between the atoms. Most metals' empty p shells aren't projected on, so their neighbours' counts and shares take in part of that weight.", "The empty d shell of Sr is projected on for the shares, and not for the counts.", "The d shell of Sr is wide enough to take in part of the neighbours' states, so its weight in the filled states can be too high.", "These states are calculated without spin–orbit coupling, which would split Se 4p and Sn 5p.", "The remaining notes are on the crystal's structure and ground state.", "The gap in r²SCAN+rVV10 is typically 20 to 30% too narrow, by our tests."], "caution": "The crystal's structure or ground state is in some doubt; see the notes after the results.", "structure": {"cell": {"a": 7.109, "b": 6.882, "c": 8.317, "beta": 107.14}, "sites": [["Sr", "2e", 0.2206, 0.25, 0.0589], ["Sr", "2e", 0.2201, 0.25, 0.5516], ["Sn", "2e", 0.7567, 0.25, 0.1888], ["Se", "2e", 0.5773, 0.25, 0.4035], ["Se", "2e", 0.5699, 0.25, 0.8848], ["S", "4f", 0.005, 0.4923, 0.7508]], "relaxed_in": "r²SCAN+rVV10", "starting_structure": "a guess, made by putting other elements into a known structure and scaling its cell"}, "values": {"filled_shells": {"Sn 5s": {"electrons_per_atom": 1.2, "centre_eV": -8.52, "lower_mark_eV": -13.2, "upper_mark_eV": -6.5}, "Sn 5p": {"electrons_per_atom": 2.1, "centre_eV": null, "lower_mark_eV": null, "upper_mark_eV": -2.7}, "Se 4p": {"electrons_per_atom": 4.9, "centre_eV": -1.74, "lower_mark_eV": -4.1, "upper_mark_eV": -0.7}, "S 3p": {"electrons_per_atom": 5.0, "centre_eV": -2.36, "lower_mark_eV": -4.2, "upper_mark_eV": -1.1}}, "shares_within_0.3_eV_of_the_valence_band_top_percent": {"Se 4p": 79, "S 3p": 18, "Sr 4d": 1, "the rest": 2}, "shares_within_0.3_eV_of_the_conduction_band_bottom_percent": {"Sn 5s": 29, "Se 4p": 28, "S 3p": 13, "Sr 4d": 9, "Sn 5p": 4, "the rest": 16}, "shares_of_the_highest_filled_state_percent": {"Se 4p": 81, "S 3p": 18, "the rest": 1}, "shares_of_the_lowest_empty_state_percent": {"Se 4p": 25, "Sn 5s": 25, "S 3p": 13, "Sr 4d": 5, "Sn 5p": 3, "the rest": 29}}, "ground_state": {"method": "r²SCAN+rVV10", "program": "our DFT code", "energy_above_hull_meV_per_atom": 40, "magnetic_order": "none"}, "notes_on_the_results": {"notes": ["Part of Sn 5p lies far down, among the s bands, which pull its lower mark down to −12.2 eV, and can pull its centre too, which comes out at −5.67 eV, so neither is given as a value.", "The remaining notes are on the crystal's structure and ground state.", "The crystal's relaxation moved far from the starting structure."]}, "run_times": {"this_property": ["Our DFT code, r²SCAN+rVV10 single point with density of states, 2 runs (14 atoms, 4×4×4 k-mesh, 448-point k-mesh for the density of states): 43 to 44 s each on 16 vCPUs (AMD EPYC).", "Of these, the runs added for the analysis of the shells (methods run: r²SCAN+rVV10) used 12 vCPU-minutes.", "Of these, the runs added for the analysis of the band edges (methods run: r²SCAN+rVV10) used 11 vCPU-minutes.", "A calculation may also rest on runs that weren't added for it."]}}